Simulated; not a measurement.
{"material": "P6/mmm TaB₂(0001) on P-6m2 InSe(0001)", "family": "metals on semiconductors and insulators", "design": {"substrate": "InSe P-6m2", "film": "TaB2", "fit": 1}, "method": "One abrupt interface between two stoichiometric slabs in vacuum, at 0 K, with the film strained to the substrate. Indices are on the axes of each space group's standard setting. Each crystal was relaxed beforehand in r²SCAN+rVV10 in VASP. The learned potential PET-MAD ranked its faces and endings, and with D3 chose the arrangement, and but for magnetic metals and some other magnets set the film's thinning and inner displacements and each slab's far face, which DFT holds as they are. r²SCAN+rVV10 in our DFT code (PAW, 480 eV, dipole correction) relaxed up to 6 Å on each side of the interface, and the same atoms of each slab alone, for up to three pairs of endings. The values are those of the pair with the highest work of separation less the cost of its two cuts, which is the potential's less what the bare slabs gain in DFT. Band edges are those of the unstrained bulk crystals in HSE06, plus any spin–orbit shift from r²SCAN in VASP, lined up by the atoms' potentials in each slab's middle, and followed to the interface along any field there.", "check_against_measurements": {"summary": "The barriers were compared with published measurements on 249 pairs, whatever face was measured and with a pair's two barriers related by its measured gap, and were 0.45 eV off for electrons and 0.53 for holes (root mean square), with the largest misses on wide gaps. Their differences between two substrates under one metal beat predicting none, though for electrons only narrowly without the gaps of over 5 eV, but those between two metals on one substrate didn't: they were 0.44 eV off against 0.38, though 70% of those measured at 0.2 eV or more had the right sign. The works were compared with those of 62 pairs, mostly from liquid drops on ceramics or glass and then raised by 28% (the median by which the solid metals' calculated surface energies exceed their liquids' measured surface tensions), and were 0.76 J/m² too high on average, most of all on nitrides, SiC and diamond, and their differences were worse than predicting none (1.04 against 0.54 J/m²). The dipole is unchecked. Where two metals' barriers were calculated to differ by 0.65 eV or more, the measured difference was typically a third of that, so a ranking of metals is the calculation's, and may not hold in real contacts. The 25 electron barriers that were calculated at 0.6 eV or less, with 1.5 eV or more for holes, were 0.5 eV too low on average. About a fifth of the library was added after this comparison: most of its magnets, ordered alloys and semimetals, every crystal of over 24 atoms, and those with Pr, Nd or a noble gas. Eleven electron barriers with those metals, seven of them Cr's, were then 0.77 eV off, or 0.43 without Cr on BN, which was 2.2 eV too low. Three more were stopped unfinished.", "properties": {"electron barrier": {"bar": "missed, with an error in a change of substrate of 0.63 eV, against a bar of 0.40 and 1.31 for predicting no change", "least_change_taken_as_resolved": "0.65 eV"}, "hole barrier": {"bar": "missed, with an error in a change of substrate of 0.80 eV, against a bar of 0.40 and 1.71 for predicting no change", "least_change_taken_as_resolved": "0.8 eV"}}, "failed": {"a barrier's change between two metals on one substrate": "an error of 0.44 eV, against a bar of 0.40 and 0.38 for predicting no change", "work of separation": "an error in a change of 1.04 J/m², against a bar of 0.45 and 0.54 for predicting no change"}}, "known_limit": "Against measurements of liquid metals on crystals with a gap, this method's works of separation did worse than predicting no change. They are those of ideal, clean faces, and can be many times the measured ones, above all on diamond, SiC and nitrides.", "warnings": ["Nothing tests how far the two crystals would react in time, or whether this interface could be grown. Other faces, endings or oxygen contents can give very different values."], "caution": "Some of these results are doubtful; see the notes after them.", "substrate": {"formula": "InSe", "space_group": "P-6m2", "lattice_lengths_A": [4.026, 4.026, 16.891], "face": "(0001)", "cells_in_the_ending": 1, "outer_planes_before_relaxing": "Se, In at 1.3 Å", "on_the_relaxed_bare_face": "each element's outermost atom lies at a depth of 0.0 Å for Se and 1.3 Å for In", "hse06_gap_eV": 1.1, "r2scan_rvv10_gap_without_spin_orbit_coupling_eV": 0.79, "spin_orbit_coupling_included": true, "bare_ionisation_energy_eV": 5.66, "bare_electron_affinity_eV": 4.56}, "film": {"formula": "TaB2", "space_group": "P6/mmm", "lattice_lengths_A": [3.082, 3.082, 3.31], "face": "(0001)", "cells_in_the_ending": 1, "outer_planes_before_relaxing": "Ta, B₂ at 1.7 Å", "on_the_relaxed_bare_face": "each element's outermost atom lies at a depth of 0.0 Å for Ta and 1.5 Å for B", "note": "The lattice lengths are the unstrained crystal's, and the bare levels the strained film's.", "bare_work_function_eV": 4.92}, "fit": "7 cells of TaB₂(0001) on 4 of InSe(0001), with [1-540] along [11-20], in 56.1 Å² and 148 atoms; the film is strained by −1.2% and −1.2% in the plane and +1.2% along its normal", "values": {"electron_barrier_eV": 0.5, "hole_barrier_eV": 0.6, "work_of_separation_J_per_m2": 1.86, "shortest_distance_across_A": 2.51, "interface_dipole_eV": -0.14}, "standard_errors": {}, "definitions": {"electron_barrier_eV": "The substrate's conduction edge less the Fermi level.", "hole_barrier_eV": "The Fermi level less the substrate's valence edge.", "work_of_separation_J_per_m2": "The energy to part the interface into two relaxed slabs, with the film still strained.", "shortest_distance_across_A": "The shortest distance between an atom of the substrate and one of the film.", "interface_dipole_eV": "How far joining raises the film's levels against the substrate's, from where a common vacuum level puts them."}, "search": ["the learned potential PET-MAD, with D3's dispersion, relaxed 32 placings of 2 pairs of endings, and has a work of separation of 1.99 J/m² for this one", "InSe ends, before relaxing and in one cell of its face, in Se, In at 1.3 Å", "TaB₂ ends, before relaxing and in one cell of its face, in Ta, B₂ at 1.7 Å"], "other_endings": [], "bonding": "shortest distance across 2.51 Å (Ta–Se, the film's atom first); contacts within 1.17 times their covalent radii and 0.7 Å of both atoms' shortest: Ta–Se 21.4 per nm² at 2.51–2.75 Å", "structure": {"cell_A": [[8.052, 0.0, 0.0], [-4.026, 6.973, 0.0], [0.0, 0.0, 60.48]], "symbols": "Se In In Se Se In In Se Se In In Se Se In In Se Se In In Se Se In In Se Se In In Se Se In In Se Se In In Se Se In In Se Se In In Se Se In In Se Se In In Se Se In In Se Se In In Se Se In In Se B B Ta B B Ta B B Ta B B Ta B B Ta B B Ta B B Ta B B Ta B B Ta B B Ta B B Ta B B Ta B B Ta B B Ta B B Ta B B Ta B B Ta B B Ta B B Ta B B Ta B B Ta B B Ta B B Ta B B Ta B B Ta B B Ta B B Ta B B Ta", "substrate_atoms": 64, "positions_from_the_learned_potential_A": [[0.0, 0.01, 7.83], [0.0, 2.33, 9.1], [0.0, 2.32, 11.89], [0.0, 0.0, 13.16], [2.01, 1.16, 16.28], [0.0, 0.0, 17.55], [0.0, 0.0, 20.33], [2.01, 1.16, 21.6], [0.0, 0.0, 24.72], [0.0, 2.32, 25.99], [0.0, 2.32, 28.78], [0.0, 0.0, 30.05], [2.01, 1.16, 33.17], [0.01, 0.01, 34.5], [6.04, 1.16, 36.67], [-0.06, 1.03, 39.17], [-2.01, 3.49, 7.83], [-2.01, 5.82, 9.1], [-2.01, 5.81, 11.89], [-2.01, 3.49, 13.16], [0.0, 4.65, 16.28], [-2.01, 3.49, 17.55], [-2.01, 3.49, 20.33], [0.0, 4.65, 21.6], [-2.01, 3.49, 24.72], [-2.01, 5.81, 25.99], [-2.01, 5.81, 28.78], [-2.01, 3.49, 30.05], [0.0, 4.65, 33.17], [-2.01, 3.49, 34.47], [4.07, 4.66, 36.64], [-1.62, 5.75, 39.18], [4.03, 0.01, 7.83], [4.03, 2.33, 9.1], [4.03, 2.32, 11.89], [4.03, -0.0, 13.16], [6.04, 1.16, 16.28], [4.03, -0.0, 17.55], [4.03, -0.0, 20.33], [6.04, 1.16, 21.6], [4.03, -0.0, 24.72], [4.03, 2.32, 25.99], [4.03, 2.32, 28.78], [4.03, -0.0, 30.05], [6.04, 1.16, 33.17], [-0.01, 6.96, 34.49], [2.06, 1.18, 36.83], [4.19, 2.88, 39.19], [2.02, 3.49, 7.83], [2.02, 5.82, 9.1], [2.01, 5.81, 11.89], [2.01, 3.49, 13.16], [4.03, 4.65, 16.28], [2.01, 3.49, 17.55], [2.01, 3.49, 20.33], [4.03, 4.65, 21.6], [2.01, 3.49, 24.72], [2.01, 5.81, 25.99], [2.01, 5.81, 28.78], [2.01, 3.49, 30.05], [4.03, 4.65, 33.17], [2.02, 3.48, 34.49], [0.04, 4.66, 36.67], [1.78, 5.13, 39.18], [-3.37, 6.11, 52.65], [0.08, 0.79, 52.65], [1.8, 0.46, 51.0], [-3.37, 6.11, 49.34], [0.08, 0.79, 49.34], [1.8, 0.46, 47.68], [-3.37, 6.11, 46.01], [0.08, 0.79, 46.01], [1.8, 0.46, 44.32], [-3.38, 6.11, 42.66], [0.09, 0.8, 42.7], [1.78, 0.45, 41.1], [6.41, 1.13, 52.65], [5.83, 2.78, 52.65], [-0.5, 2.45, 51.0], [6.4, 1.13, 49.34], [5.83, 2.79, 49.34], [-0.5, 2.46, 47.68], [6.4, 1.13, 46.01], [5.83, 2.79, 46.01], [-0.49, 2.46, 44.34], [6.41, 1.13, 42.72], [5.82, 2.79, 42.72], [-0.5, 2.46, 41.21], [1.81, 5.11, 52.65], [1.23, 6.77, 52.65], [2.95, 6.44, 51.0], [1.8, 5.11, 49.34], [1.23, 6.77, 49.34], [2.95, 6.44, 47.68], [1.8, 5.11, 46.01], [1.23, 6.77, 46.01], [2.96, 6.43, 44.32], [1.81, 5.1, 42.69], [1.23, 6.75, 42.71], [2.92, 6.48, 41.12], [4.11, 3.12, 52.65], [3.53, 4.78, 52.65], [5.25, 4.44, 51.0], [4.1, 3.12, 49.34], [3.53, 4.78, 49.34], [5.25, 4.45, 47.68], [4.1, 3.12, 46.01], [3.53, 4.78, 46.01], [5.25, 4.45, 44.32], [4.09, 3.11, 42.7], [3.53, 4.78, 42.66], [5.29, 4.41, 41.11], [3.53, 0.13, 52.65], [2.95, 1.79, 52.65], [4.68, 1.46, 51.0], [3.53, 0.13, 49.34], [2.95, 1.79, 49.34], [4.68, 1.46, 47.68], [3.53, 0.13, 46.01], [2.95, 1.79, 46.01], [4.67, 1.46, 44.34], [3.52, 0.12, 42.7], [2.95, 1.78, 42.69], [4.68, 1.45, 41.21], [-1.07, 4.11, 52.65], [-1.65, 5.77, 52.65], [0.08, 5.44, 51.0], [-1.07, 4.12, 49.34], [-1.65, 5.78, 49.34], [0.08, 5.44, 47.68], [-1.07, 4.12, 46.01], [-1.65, 5.78, 46.01], [0.08, 5.44, 44.33], [-1.08, 4.13, 42.71], [-1.66, 5.78, 42.69], [0.08, 5.44, 41.12], [1.23, 2.12, 52.65], [0.65, 3.78, 52.65], [2.38, 3.45, 51.0], [1.23, 2.12, 49.34], [0.65, 3.78, 49.34], [2.38, 3.45, 47.68], [1.23, 2.12, 46.01], [0.65, 3.78, 46.01], [2.38, 3.45, 44.32], [1.23, 2.13, 42.69], [0.65, 3.79, 42.7], [2.39, 3.46, 41.1]], "relaxed_positions_A": [[0.0, 0.01, 7.83], [0.0, 2.33, 9.1], [0.0, 2.32, 11.89], [0.0, 0.0, 13.16], [2.01, 1.16, 16.28], [0.0, 0.0, 17.55], [0.0, 0.0, 20.33], [2.01, 1.16, 21.6], [0.0, 0.0, 24.72], [0.0, 2.32, 25.99], [0.0, 2.32, 28.78], [0.0, 0.0, 30.05], [2.01, 1.16, 33.17], [0.01, 0.03, 34.53], [6.06, 1.09, 36.75], [-0.03, 1.09, 39.1], [-2.01, 3.49, 7.83], [-2.01, 5.82, 9.1], [-2.01, 5.81, 11.89], [-2.01, 3.49, 13.16], [0.0, 4.65, 16.28], [-2.01, 3.49, 17.55], [-2.01, 3.49, 20.33], [0.0, 4.65, 21.6], [-2.01, 3.49, 24.72], [-2.01, 5.81, 25.99], [-2.01, 5.81, 28.78], [-2.01, 3.49, 30.05], [0.0, 4.65, 33.17], [-2.03, 3.47, 34.51], [4.1, 4.7, 36.68], [-1.62, 5.72, 39.11], [4.03, 0.01, 7.83], [4.03, 2.33, 9.1], [4.03, 2.32, 11.89], [4.03, 0.0, 13.16], [6.04, 1.16, 16.28], [4.03, 0.0, 17.55], [4.03, 0.0, 20.33], [6.04, 1.16, 21.6], [4.03, 0.0, 24.72], [4.03, 2.32, 25.99], [4.03, 2.32, 28.78], [4.03, 0.0, 30.05], [6.04, 1.16, 33.17], [-0.01, 6.96, 34.51], [2.06, 1.18, 36.8], [4.18, 2.79, 39.1], [2.02, 3.49, 7.83], [2.02, 5.82, 9.1], [2.01, 5.81, 11.89], [2.01, 3.49, 13.16], [4.03, 4.65, 16.28], [2.01, 3.49, 17.55], [2.01, 3.49, 20.33], [4.03, 4.65, 21.6], [2.01, 3.49, 24.72], [2.01, 5.81, 25.99], [2.01, 5.81, 28.78], [2.01, 3.49, 30.05], [4.03, 4.65, 33.17], [2.04, 3.5, 34.51], [0.06, 4.62, 36.65], [1.79, 5.15, 39.12], [-3.37, 6.1, 52.66], [0.08, 0.78, 52.66], [1.81, 0.45, 51.01], [-3.37, 6.1, 49.35], [0.08, 0.79, 49.35], [1.81, 0.46, 47.69], [-3.37, 6.1, 46.01], [0.08, 0.79, 46.01], [1.81, 0.46, 44.35], [-3.37, 6.1, 42.62], [0.1, 0.79, 42.68], [1.8, 0.42, 41.03], [6.41, 1.12, 52.66], [5.83, 2.78, 52.66], [-0.49, 2.44, 51.01], [6.41, 1.12, 49.35], [5.83, 2.78, 49.35], [-0.49, 2.45, 47.69], [6.41, 1.12, 46.01], [5.83, 2.78, 46.01], [-0.5, 2.46, 44.37], [6.42, 1.11, 42.69], [5.83, 2.79, 42.69], [-0.49, 2.43, 41.17], [1.81, 5.1, 52.66], [1.23, 6.76, 52.66], [2.96, 6.43, 51.01], [1.81, 5.1, 49.35], [1.23, 6.76, 49.35], [2.96, 6.43, 47.69], [1.81, 5.1, 46.01], [1.23, 6.76, 46.01], [2.97, 6.43, 44.36], [1.82, 5.1, 42.67], [1.24, 6.75, 42.67], [2.93, 6.48, 41.05], [4.11, 3.11, 52.66], [3.53, 4.77, 52.66], [5.26, 4.44, 51.01], [4.11, 3.11, 49.35], [3.53, 4.77, 49.35], [5.26, 4.44, 47.69], [4.11, 3.11, 46.01], [3.53, 4.77, 46.01], [5.24, 4.44, 44.36], [4.09, 3.11, 42.68], [3.53, 4.77, 42.62], [5.28, 4.4, 41.04], [3.53, 0.12, 52.66], [2.96, 1.78, 52.66], [4.68, 1.45, 51.01], [3.53, 0.12, 49.35], [2.96, 1.78, 49.35], [4.68, 1.45, 47.69], [3.53, 0.12, 46.01], [2.96, 1.78, 46.01], [4.68, 1.44, 44.37], [3.53, 0.11, 42.67], [2.95, 1.77, 42.65], [4.68, 1.47, 41.17], [-1.07, 4.11, 52.66], [-1.64, 5.77, 52.66], [0.08, 5.43, 51.01], [-1.07, 4.11, 49.35], [-1.64, 5.77, 49.35], [0.08, 5.44, 47.69], [-1.07, 4.11, 46.01], [-1.64, 5.77, 46.01], [0.08, 5.44, 44.37], [-1.08, 4.13, 42.67], [-1.66, 5.77, 42.67], [0.08, 5.44, 41.06], [1.23, 2.11, 52.66], [0.66, 3.77, 52.66], [2.38, 3.44, 51.01], [1.23, 2.12, 49.35], [0.66, 3.78, 49.35], [2.38, 3.44, 47.69], [1.23, 2.12, 46.01], [0.66, 3.78, 46.01], [2.38, 3.44, 44.35], [1.23, 2.13, 42.65], [0.66, 3.79, 42.66], [2.39, 3.47, 41.02]], "largest_force_eV_per_A": 0.022}, "notes_on_the_results": {"warnings": ["The joined cell has rearranged, moving an atom of Se in InSe by 2.5 Å, and another search could end elsewhere.", "The crystals have begun to react or mix, and the values include that. These atoms have lost at least half of their shortest bonds to their own crystal, and are bonded to the other: 1 Se of InSe (from In to Ta)."]}, "run_times": ["structure search with the learned potential PET-MAD and D3 (148 atoms): 189 s on 16 vCPUs (Intel Xeon).", "r²SCAN+rVV10 potentials and edges of a bulk crystal in our DFT code (8 atoms): 7 s on 16 vCPUs (AMD EPYC).", "HSE06 band edges of a bulk crystal in our DFT code (8 atoms): 10 s on 16 vCPUs (AMD EPYC).", "r²SCAN+rVV10 relaxation of a slab in our DFT code, 3 runs (64 to 148 atoms): 43 to 310 s each on 16 vCPUs (AMD EPYC).", "r²SCAN+rVV10 single point of a slab in our DFT code (148 atoms): 411 s on 60 vCPUs (AMD EPYC).", "r²SCAN+rVV10 single point of a slab in our DFT code, 2 runs (64 to 84 atoms): 147 to 150 s each on 16 vCPUs (AMD EPYC, Intel Xeon)."]}